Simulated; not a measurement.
{"material": "Fm-3m Mg₂Sn(110) on C2/c ZrMo₂O₈(001)", "family": "junctions of semiconductors and insulators", "design": {"substrate": "ZrMo2O8", "film": "Mg2Sn", "fit": 1}, "method": "One abrupt interface between two stoichiometric slabs in vacuum, at 0 K, with the film strained to the substrate. Indices are on the axes of each space group's standard setting. Each crystal was relaxed beforehand in r²SCAN+rVV10 in VASP. The learned potential PET-MAD ranked its faces and endings, and with D3 chose the arrangement, and but for magnetic metals and some other magnets set the film's thinning and inner displacements and each slab's far face, which DFT holds as they are. r²SCAN+rVV10 in our DFT code (PAW, 480 eV, dipole correction) relaxed up to 6 Å on each side of the interface, and the same atoms of each slab alone, for up to three pairs of endings. The values are those of the pair with the highest work of separation less the cost of its two cuts, which is the potential's less what the bare slabs gain in DFT. Band edges are those of the unstrained bulk crystals in HSE06, plus any spin–orbit shift from r²SCAN in VASP, lined up by the atoms' potentials in each slab's middle, and followed to the interface along any field there.", "check_against_measurements": {"summary": "The valence offsets were compared with published measurements on 103 pairs, whatever face was measured, and the conduction offsets on 40, many of them derived from measured gaps. They were 0.91 and 0.93 eV off (root mean square). Half of the valence offsets were within 0.38 eV, but 19 missed by over 1 eV, and the worst by 3.9 eV. Sorted afterwards, those with a face that is said to be made neutral by a partly filled plane, or with a warning of a field, did no better than predicting no change, and those with a gap of over 6 eV were about 1.2 eV off. The work and the dipole are unchecked. About a fifth of the library was added after this comparison: most of its magnets, ordered alloys and semimetals, every crystal of over 24 atoms, and those with Pr, Nd or a noble gas.", "properties": {"valence offset": {"bar": "missed, with a mean error in a change of 0.92 eV, against a bar of 0.35 and 1.76 for predicting no change", "least_change_taken_as_resolved": "0.95 eV"}, "conduction offset": {"bar": "missed, with a mean error in a change of 0.70 eV, against a bar of 0.35 and 1.42 for predicting no change", "least_change_taken_as_resolved": "0.95 eV"}}}, "known_limit": "Our DFT code often warns that a k-mesh, which is shifted off Γ, lacks the crystal's symmetry. For 107 bulk crystals with that warning, the HSE06 gaps were within 0.1 eV of VASP's. Its effect on the slabs is untested.", "warnings": ["Nothing tests how far the two crystals would react in time, or whether this interface could be grown. Other faces, endings or oxygen contents can give very different values."], "caution": "Some of these results are doubtful; see the notes after them.", "substrate": {"formula": "ZrMo2O8", "space_group": "C2/c", "lattice_lengths_A": [11.479, 7.852, 7.46], "face": "(001)", "cells_in_the_ending": 1, "outer_planes_before_relaxing": "O₂, O₂ at 0.8 Å, ZrMo₂ at 1.2 Å, O₂ at 1.6 Å", "on_the_relaxed_bare_face": "each element's outermost atom lies at a depth of 0.0 Å for O, 1.2 Å for Zr and 1.3 Å for Mo", "hse06_gap_eV": 4.33, "r2scan_rvv10_gap_without_spin_orbit_coupling_eV": 3.3, "spin_orbit_coupling_included": true, "bare_ionisation_energy_eV": 9.1, "bare_electron_affinity_eV": 4.77}, "film": {"formula": "Mg2Sn", "space_group": "Fm-3m", "lattice_lengths_A": [6.737, 6.737, 6.737], "face": "(110)", "cells_in_the_ending": 1, "outer_planes_before_relaxing": "Mg₂Sn, Mg₂Sn at 2.4 Å", "on_the_relaxed_bare_face": "each element's outermost atom lies at a depth of 0.0 Å for Sn and 0.3 Å for Mg", "note": "The lattice lengths are the unstrained crystal's, and the bare levels the strained film's.", "hse06_gap_eV": 0.04, "r2scan_rvv10_gap_without_spin_orbit_coupling_eV": 0.2, "spin_orbit_coupling_included": true, "bare_ionisation_energy_eV": 3.82, "bare_electron_affinity_eV": 3.78}, "fit": "3 cells of Mg₂Sn(110) on 2 of ZrMo₂O₈(001), with [1-1-2] along [010], in 90.1 Å² and 222 atoms; the film is strained by −1.6% and −4.8% in the plane and +1.9% along its normal", "values": {"valence_offset_eV": 3.99, "conduction_offset_eV": -0.29, "work_of_separation_J_per_m2": 1.72, "shortest_distance_across_A": 1.89, "interface_dipole_eV": -1.29, "alignment": "straddling (type I), with the lower conduction edge in Mg₂Sn and the higher valence edge in Mg₂Sn"}, "standard_errors": {}, "definitions": {"valence_offset_eV": "The film's valence edge less the substrate's.", "conduction_offset_eV": "The film's conduction edge less the substrate's.", "work_of_separation_J_per_m2": "The energy to part the interface into two relaxed slabs, with the film still strained.", "shortest_distance_across_A": "The shortest distance between an atom of the substrate and one of the film.", "interface_dipole_eV": "How far joining raises the film's levels against the substrate's, from where a common vacuum level puts them."}, "search": ["the learned potential PET-MAD, with D3's dispersion, relaxed 32 placings, and has a work of separation of 1.41 J/m² for this one", "ZrMo₂O₈ ends, before relaxing and in one cell of its face, in O₂, O₂ at 0.8 Å, ZrMo₂ at 1.2 Å, O₂ at 1.6 Å", "Mg₂Sn ends, before relaxing and in one cell of its face, in Mg₂Sn, Mg₂Sn at 2.4 Å"], "other_endings": [], "bonding": "shortest distance across 1.89 Å (Mg–O, the film's atom first); contacts within 1.17 times their covalent radii and 0.7 Å of both atoms' shortest: Mg–O 17.8 per nm² at 1.89–2.10 Å", "structure": {"cell_A": [[-4.434, 6.481, 0.0], [-9.474, -6.481, 0.0], [0.0, 0.0, 56.0]], "symbols": "O O O O Mo Zr Mo O O O O O O O O Mo Zr Mo O O O O O O O O Mo Zr Mo O O O O O O O O Mo Zr Mo O O O O O O O O Mo Zr Mo O O O O O O O O Mo Zr Mo O O O O O O O O Mo Zr Mo O O O O O O O O Mo Zr Mo O O O O O O O O Mo Zr Mo O O O O O O O O Mo Zr Mo O O O O O O O O Mo Zr Mo O O O O O O O O Mo Zr Mo O O O O Mg Mg Sn Mg Mg Sn Mg Mg Sn Mg Mg Sn Mg Mg Sn Mg Mg Sn Mg Mg Sn Mg Mg Sn Mg Mg Sn Mg Mg Sn Mg Mg Sn Mg Mg Sn Mg Mg Sn Mg Mg Sn Mg Mg Sn Mg Mg Sn Mg Mg Sn Mg Mg Sn Mg Mg Sn Mg Mg Sn Mg Mg Sn Mg Mg Sn Mg Mg Sn Mg Mg Sn Mg Mg Sn Mg Mg Sn Mg Mg Sn Mg Mg Sn Mg Mg Sn Mg Mg Sn", "substrate_atoms": 132, "positions_from_the_learned_potential_A": [[-2.48, 0.0, 7.14], [-9.35, -5.0, 7.31], [-10.57, -2.64, 8.09], [-5.38, 4.08, 7.92], [-3.75, -0.07, 8.38], [-7.48, -0.34, 8.37], [-9.19, -3.58, 8.41], [-12.39, -0.73, 8.11], [-4.15, 1.54, 8.76], [-9.34, -0.54, 9.58], [-9.82, -5.16, 9.62], [-9.03, -3.11, 10.36], [-4.53, 5.29, 10.4], [-2.98, 3.04, 10.99], [-11.22, -1.02, 11.18], [-9.79, -4.66, 11.51], [-9.12, -1.35, 11.55], [-3.26, 4.6, 11.55], [-1.68, 0.74, 11.81], [-5.96, 0.94, 12.11], [-9.96, -3.15, 12.6], [-4.95, 4.55, 12.71], [-12.24, -2.04, 13.49], [-9.75, -0.82, 13.6], [-4.27, 1.52, 14.15], [-1.58, 1.75, 14.42], [-4.47, 4.36, 14.63], [-10.59, -2.68, 14.68], [-2.94, 0.65, 14.73], [-8.51, -2.99, 14.93], [-7.32, -0.57, 15.21], [-3.15, 3.69, 15.76], [-10.58, -0.91, 15.87], [-2.94, 1.17, 16.64], [-10.37, -3.43, 16.76], [-6.2, 0.83, 17.31], [-5.01, 3.25, 17.58], [-10.58, -0.39, 17.78], [-2.93, 2.94, 17.83], [-9.05, -4.1, 17.88], [-11.95, -1.49, 18.09], [-9.26, -1.26, 18.36], [-3.77, 1.09, 18.91], [-10.76, -4.18, 19.02], [-6.05, 2.19, 19.8], [-3.56, 3.41, 19.91], [-7.54, -0.81, 20.59], [-11.74, -0.56, 20.67], [-10.28, -4.44, 20.91], [-4.43, 1.58, 20.92], [-3.68, 4.91, 20.94], [-2.35, 1.21, 21.24], [-10.5, -2.93, 21.61], [-8.91, -5.22, 21.99], [-4.71, 3.44, 22.03], [-12.87, -1.36, 22.92], [-4.16, 1.38, 23.17], [-8.97, -1.31, 23.65], [-1.25, 0.96, 24.04], [-4.16, 3.52, 23.86], [-6.24, 0.8, 24.09], [-2.95, 0.4, 24.32], [-5.8, 2.81, 24.55], [-2.9, 2.97, 25.02], [-4.51, 5.08, 25.13], [-4.65, 0.23, 25.34], [-9.43, 0.0, 7.14], [-6.83, 1.48, 7.31], [-8.05, 3.84, 8.09], [-7.9, -2.4, 7.92], [-10.7, -0.07, 8.38], [-0.53, -0.34, 8.37], [-6.67, 2.9, 8.41], [-5.44, -0.73, 8.11], [-11.1, 1.54, 8.76], [-2.38, -0.54, 9.58], [-7.3, 1.32, 9.62], [-6.51, 3.37, 10.36], [-7.06, -1.19, 10.4], [-5.5, -3.44, 10.99], [-4.27, -1.02, 11.18], [-7.27, 1.82, 11.51], [-2.17, -1.35, 11.55], [-5.78, -1.88, 11.55], [-8.64, 0.74, 11.81], [-8.48, -5.54, 12.11], [-7.44, 3.33, 12.6], [-7.47, -1.93, 12.71], [-5.29, -2.04, 13.49], [-2.79, -0.82, 13.6], [-11.22, 1.52, 14.15], [-8.53, 1.75, 14.42], [-6.99, -2.12, 14.63], [-8.07, 3.8, 14.68], [-9.89, 0.65, 14.73], [-5.99, 3.49, 14.93], [-4.8, 5.92, 15.21], [-5.67, -2.79, 15.76], [-3.63, -0.91, 15.87], [-9.89, 1.17, 16.64], [-7.85, 3.05, 16.76], [-8.72, -5.65, 17.31], [-7.53, -3.23, 17.58], [-3.63, -0.39, 17.78], [-5.46, -3.54, 17.83], [-6.53, 2.38, 17.88], [-4.99, -1.49, 18.09], [-2.3, -1.26, 18.36], [-10.73, 1.09, 18.91], [-8.24, 2.3, 19.02], [-8.57, -4.29, 19.8], [-6.08, -3.07, 19.91], [-4.97, 5.83, 20.38], [-4.85, -0.47, 20.86], [-7.79, 2.16, 20.91], [-11.35, 1.51, 20.94], [-6.18, -1.65, 21.1], [-9.26, 1.24, 21.24], [-8.12, 3.7, 21.53], [-6.52, 1.41, 22.06], [-7.01, -3.19, 22.27], [-6.2, -1.07, 23.08], [-11.1, 0.63, 22.99], [-2.86, -1.29, 23.93], [-8.5, 1.34, 24.21], [-7.44, -2.37, 23.99], [-13.07, 0.53, 23.94], [-9.82, 0.2, 24.3], [-8.64, -3.88, 24.41], [-6.32, -2.97, 25.29], [-7.1, -0.46, 25.5], [-11.57, 0.58, 25.36], [-0.5, 0.34, 48.59], [-11.51, -0.75, 48.59], [-7.69, -4.53, 48.86], [-10.65, 1.46, 46.34], [-9.16, -4.03, 46.34], [-9.9, -1.28, 46.29], [-0.6, 0.36, 43.87], [-11.42, -0.77, 43.87], [-7.69, -4.52, 43.87], [-10.61, 1.44, 41.44], [-9.2, -4.01, 41.44], [-9.9, -1.28, 41.44], [-0.6, 0.36, 39.01], [-11.42, -0.77, 39.01], [-7.69, -4.52, 39.01], [-10.61, 1.44, 36.58], [-9.2, -4.01, 36.58], [-9.9, -1.28, 36.58], [-0.6, 0.36, 34.16], [-11.42, -0.77, 34.16], [-7.69, -4.52, 34.16], [-10.61, 1.44, 31.73], [-9.2, -4.01, 31.73], [-9.9, -1.28, 31.73], [-0.55, 0.36, 29.28], [-11.45, -0.71, 29.33], [-7.74, -4.5, 29.3], [-10.92, 1.96, 26.63], [-10.06, -3.77, 25.84], [-10.04, -1.16, 26.88], [-8.3, -1.82, 48.59], [-5.4, -2.91, 48.59], [-6.01, -0.21, 48.86], [-4.54, -0.7, 46.34], [-7.48, 0.29, 46.34], [-8.22, 3.04, 46.29], [-8.39, -1.8, 43.87], [-5.3, -2.93, 43.87], [-6.01, -0.2, 43.87], [-4.49, -0.72, 41.44], [-7.52, 0.31, 41.44], [-8.22, 3.04, 41.44], [-8.39, -1.8, 39.01], [-5.3, -2.93, 39.01], [-6.01, -0.2, 39.01], [-4.49, -0.72, 36.58], [-7.52, 0.31, 36.58], [-8.22, 3.04, 36.58], [-8.39, -1.8, 34.16], [-5.3, -2.93, 34.16], [-6.01, -0.2, 34.16], [-4.49, -0.72, 31.73], [-7.52, 0.31, 31.73], [-8.22, 3.04, 31.73], [-8.42, -1.82, 29.23], [-5.37, -2.96, 29.42], [-6.04, -0.23, 29.3], [-5.48, -1.31, 26.26], [-7.8, 0.52, 27.05], [-8.15, 3.27, 27.23], [-6.62, 2.5, 48.59], [-3.72, 1.41, 48.59], [-4.33, 4.12, 48.86], [-2.86, 3.62, 46.34], [-5.8, 4.61, 46.34], [-2.11, 0.88, 46.29], [-6.71, 2.52, 43.87], [-3.62, 1.39, 43.87], [-4.33, 4.12, 43.87], [-2.81, 3.6, 41.44], [-5.84, 4.63, 41.44], [-2.11, 0.88, 41.44], [-6.71, 2.52, 39.01], [-3.62, 1.39, 39.01], [-4.33, 4.12, 39.01], [-2.81, 3.6, 36.58], [-5.84, 4.63, 36.58], [-2.11, 0.88, 36.58], [-6.71, 2.52, 34.16], [-3.62, 1.39, 34.16], [-4.33, 4.12, 34.16], [-2.81, 3.6, 31.73], [-5.84, 4.63, 31.73], [-2.11, 0.88, 31.73], [-6.64, 2.54, 29.39], [-3.67, 1.32, 29.22], [-4.31, 4.1, 29.28], [-3.3, 4.43, 26.57], [-6.38, 4.38, 25.52], [-2.16, 0.53, 26.97]], "relaxed_positions_A": [[-2.48, 0.0, 7.14], [-9.35, -5.0, 7.31], [-10.57, -2.64, 8.09], [-5.38, 4.08, 7.92], [-3.75, -0.07, 8.38], [-7.48, -0.34, 8.37], [-9.19, -3.58, 8.41], [-12.39, -0.73, 8.11], [-4.15, 1.54, 8.76], [-9.34, -0.54, 9.58], [-9.82, -5.16, 9.62], [-9.03, -3.11, 10.36], [-4.53, 5.29, 10.4], [-2.98, 3.04, 10.99], [-11.22, -1.02, 11.18], [-9.79, -4.66, 11.51], [-9.12, -1.35, 11.55], [-3.26, 4.6, 11.55], [-1.68, 0.74, 11.81], [-5.96, 0.94, 12.11], [-9.96, -3.15, 12.6], [-4.95, 4.55, 12.71], [-12.24, -2.04, 13.49], [-9.75, -0.82, 13.6], [-4.27, 1.52, 14.15], [-1.58, 1.75, 14.42], [-4.47, 4.36, 14.63], [-10.59, -2.68, 14.68], [-2.94, 0.65, 14.73], [-8.51, -2.99, 14.93], [-7.32, -0.57, 15.21], [-3.15, 3.69, 15.76], [-10.58, -0.91, 15.87], [-2.94, 1.17, 16.64], [-10.37, -3.43, 16.76], [-6.2, 0.83, 17.31], [-5.01, 3.25, 17.58], [-10.58, -0.39, 17.78], [-2.93, 2.94, 17.83], [-9.05, -4.1, 17.88], [-11.95, -1.49, 18.09], [-9.26, -1.26, 18.36], [-3.77, 1.09, 18.91], [-10.76, -4.18, 19.02], [-6.05, 2.19, 19.8], [-3.56, 3.41, 19.91], [-7.67, -0.84, 20.6], [-11.73, -0.47, 20.66], [-10.27, -4.44, 20.93], [-4.45, 1.58, 20.94], [-3.63, 4.91, 20.99], [-2.36, 1.27, 21.3], [-10.48, -2.89, 21.58], [-8.98, -5.18, 22.08], [-4.69, 3.43, 21.98], [-12.7, -1.43, 22.86], [-4.41, 1.25, 23.08], [-9.11, -1.74, 24.26], [-1.08, 1.25, 24.41], [-4.16, 3.27, 23.81], [-6.19, 0.79, 24.14], [-3.0, 1.15, 24.46], [-5.85, 2.85, 24.56], [-2.66, 3.16, 25.18], [-4.5, 5.12, 24.98], [-4.57, 0.76, 25.61], [-9.43, 0.0, 7.14], [-6.83, 1.48, 7.31], [-8.05, 3.84, 8.09], [-7.9, -2.4, 7.92], [-10.7, -0.07, 8.38], [-0.53, -0.34, 8.37], [-6.67, 2.9, 8.41], [-5.44, -0.73, 8.11], [-11.1, 1.54, 8.76], [-2.38, -0.54, 9.58], [-7.3, 1.32, 9.62], [-6.51, 3.37, 10.36], [-7.06, -1.19, 10.4], [-5.5, -3.44, 10.99], [-4.27, -1.02, 11.18], [-7.27, 1.82, 11.51], [-2.17, -1.35, 11.55], [-5.78, -1.88, 11.55], [-8.64, 0.74, 11.81], [-8.48, -5.54, 12.11], [-7.44, 3.33, 12.6], [-7.47, -1.93, 12.71], [-5.29, -2.04, 13.49], [-2.79, -0.82, 13.6], [-11.22, 1.52, 14.15], [-8.53, 1.75, 14.42], [-6.99, -2.12, 14.63], [-8.07, 3.8, 14.68], [-9.89, 0.65, 14.73], [-5.99, 3.49, 14.93], [-4.8, 5.92, 15.21], [-5.67, -2.79, 15.76], [-3.63, -0.91, 15.87], [-9.89, 1.17, 16.64], [-7.85, 3.05, 16.76], [-8.72, -5.65, 17.31], [-7.53, -3.23, 17.58], [-3.63, -0.39, 17.78], [-5.46, -3.54, 17.83], [-6.53, 2.38, 17.88], [-4.99, -1.49, 18.09], [-2.3, -1.26, 18.36], [-10.73, 1.09, 18.91], [-8.24, 2.3, 19.02], [-8.57, -4.29, 19.8], [-6.08, -3.07, 19.91], [-4.95, 5.87, 20.5], [-4.98, -0.46, 20.81], [-7.8, 2.19, 20.94], [-11.35, 1.56, 21.02], [-6.29, -1.65, 21.1], [-9.29, 1.29, 21.27], [-8.11, 3.73, 21.55], [-6.59, 1.44, 22.08], [-7.04, -3.15, 22.28], [-6.25, -1.06, 23.08], [-11.12, 0.78, 23.1], [-2.93, -0.6, 23.96], [-8.33, 0.95, 24.03], [-7.08, -2.44, 24.17], [-13.13, 0.38, 24.0], [-9.82, -0.02, 24.19], [-8.23, -4.2, 24.88], [-5.85, -3.36, 24.98], [-6.83, -0.76, 25.56], [-11.54, -0.19, 25.39], [-0.23, 0.73, 48.68], [-11.24, -0.36, 48.67], [-7.42, -4.14, 48.95], [-10.38, 1.85, 46.43], [-8.89, -3.64, 46.43], [-9.63, -0.89, 46.37], [-0.33, 0.75, 43.95], [-11.15, -0.38, 43.95], [-7.42, -4.14, 43.95], [-10.34, 1.83, 41.52], [-8.93, -3.62, 41.52], [-9.63, -0.89, 41.52], [-0.33, 0.75, 39.1], [-11.15, -0.38, 39.1], [-7.42, -4.14, 39.1], [-10.34, 1.83, 36.67], [-8.93, -3.62, 36.67], [-9.63, -0.89, 36.67], [-0.33, 0.75, 34.24], [-11.15, -0.38, 34.24], [-7.42, -4.14, 34.24], [-10.34, 1.83, 31.81], [-8.93, -3.62, 31.81], [-9.63, -0.89, 31.81], [-0.24, 0.81, 29.42], [-10.98, -0.54, 29.29], [-7.24, -4.21, 29.07], [-11.25, 1.72, 26.16], [-10.05, -3.42, 25.04], [-9.9, -3.03, 27.95], [-8.03, -1.43, 48.68], [-5.13, -2.53, 48.67], [-5.74, 0.18, 48.95], [-4.26, -0.31, 46.43], [-7.21, 0.68, 46.43], [-7.95, 3.43, 46.37], [-8.12, -1.41, 43.95], [-5.03, -2.54, 43.95], [-5.74, 0.19, 43.95], [-4.22, -0.33, 41.52], [-7.25, 0.7, 41.52], [-7.95, 3.43, 41.52], [-8.12, -1.41, 39.1], [-5.03, -2.54, 39.1], [-5.74, 0.19, 39.1], [-4.22, -0.33, 36.67], [-7.25, 0.7, 36.67], [-7.95, 3.43, 36.67], [-8.12, -1.41, 34.24], [-5.03, -2.54, 34.24], [-5.74, 0.19, 34.24], [-4.22, -0.33, 31.81], [-7.25, 0.7, 31.81], [-7.95, 3.43, 31.81], [-8.01, -1.48, 29.56], [-4.94, -2.45, 29.41], [-5.81, 0.2, 29.31], [-5.13, -0.82, 26.62], [-8.23, 0.02, 26.76], [-8.13, 3.12, 27.01], [-6.35, 2.89, 48.68], [-3.45, 1.8, 48.67], [-4.06, 4.5, 48.95], [-2.58, 4.01, 46.43], [-5.53, 5.0, 46.43], [-1.84, 1.27, 46.37], [-6.44, 2.91, 43.95], [-3.35, 1.78, 43.95], [-4.06, 4.51, 43.95], [-2.54, 3.99, 41.52], [-5.57, 5.02, 41.52], [-1.84, 1.27, 41.52], [-6.44, 2.91, 39.1], [-3.35, 1.78, 39.1], [-4.06, 4.51, 39.1], [-2.54, 3.99, 36.67], [-5.57, 5.02, 36.67], [-1.84, 1.27, 36.67], [-6.44, 2.91, 34.24], [-3.35, 1.78, 34.24], [-4.06, 4.51, 34.24], [-2.54, 3.99, 31.81], [-5.57, 5.02, 31.81], [-1.84, 1.27, 31.81], [-6.41, 2.85, 29.41], [-3.24, 1.62, 29.14], [-3.96, 4.45, 29.13], [-3.04, 4.75, 26.27], [-6.42, 4.66, 25.05], [-2.15, -1.04, 27.97]], "largest_force_eV_per_A": 0.07}, "notes_on_the_results": {"warnings": ["r²SCAN all but closes Mg₂Sn's gap, so its edges are less sure.", "The joined cell has rearranged, moving an atom of Sn in Mg₂Sn by 2.5 Å, and another search could end elsewhere.", "The crystals have begun to react or mix, and the values include that. These atoms have lost at least half of their shortest bonds to their own crystal, and are bonded to the other: 1 Mg of Mg₂Sn (from Sn to O)."]}, "run_times": ["structure search with the learned potential PET-MAD and D3 (222 atoms): 605 s on 16 vCPUs (AMD EPYC).", "r²SCAN+rVV10 potentials and edges of a bulk crystal in our DFT code, 2 runs (3 to 22 atoms): 4 to 9 s each on 16 vCPUs (AMD EPYC).", "HSE06 band edges of a bulk crystal in our DFT code (22 atoms): 20 s on 60 vCPUs (AMD EPYC).", "HSE06 band edges of a bulk crystal in our DFT code (3 atoms): 6 s on 16 vCPUs (AMD EPYC).", "r²SCAN+rVV10 relaxation of a slab in our DFT code, 3 runs (90 to 222 atoms): 66 to 2,403 s each on 16 vCPUs (AMD EPYC, Intel Xeon).", "r²SCAN+rVV10 single point of a slab in our DFT code, 3 runs (90 to 222 atoms): 59 to 715 s each on 16 vCPUs (AMD EPYC, Intel Xeon)."]}